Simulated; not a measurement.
{"material": "Fm-3m Pt(111) on P2₁/c La₂SiO₅(10-1)", "family": "metals on semiconductors and insulators", "design": {"substrate": "La2SiO5", "film": "Pt", "fit": 1}, "method": "One abrupt interface between two stoichiometric slabs in vacuum, at 0 K, with the film strained to the substrate. Indices are on the axes of each space group's standard setting. Each crystal was relaxed beforehand in r²SCAN+rVV10 in VASP. The learned potential PET-MAD ranked its faces and endings, and with D3 chose the arrangement, and but for magnetic metals and some other magnets set the film's thinning and inner displacements and each slab's far face, which DFT holds as they are. r²SCAN+rVV10 in our DFT code (PAW, 480 eV, dipole correction) relaxed up to 6 Å on each side of the interface, and the same atoms of each slab alone, for up to three pairs of endings. The values are those of the pair with the highest work of separation less the cost of its two cuts, which is the potential's less what the bare slabs gain in DFT. Band edges are those of the unstrained bulk crystals in HSE06, plus any spin–orbit shift from r²SCAN in VASP, lined up by the atoms' potentials in each slab's middle, and followed to the interface along any field there.", "check_against_measurements": {"summary": "The barriers were compared with published measurements on 249 pairs, whatever face was measured and with a pair's two barriers related by its measured gap, and were 0.45 eV off for electrons and 0.53 for holes (root mean square), with the largest misses on wide gaps. Their differences between two substrates under one metal beat predicting none, though for electrons only narrowly without the gaps of over 5 eV, but those between two metals on one substrate didn't: they were 0.44 eV off against 0.38, though 70% of those measured at 0.2 eV or more had the right sign. The works were compared with those of 62 pairs, mostly from liquid drops on ceramics or glass and then raised by 28% (the median by which the solid metals' calculated surface energies exceed their liquids' measured surface tensions), and were 0.76 J/m² too high on average, most of all on nitrides, SiC and diamond, and their differences were worse than predicting none (1.04 against 0.54 J/m²). The dipole is unchecked. Where two metals' barriers were calculated to differ by 0.65 eV or more, the measured difference was typically a third of that, so a ranking of metals is the calculation's, and may not hold in real contacts. The 25 electron barriers that were calculated at 0.6 eV or less, with 1.5 eV or more for holes, were 0.5 eV too low on average. About a fifth of the library was added after this comparison: most of its magnets, ordered alloys and semimetals, every crystal of over 24 atoms, and those with Pr, Nd or a noble gas. Eleven electron barriers with those metals, seven of them Cr's, were then 0.77 eV off, or 0.43 without Cr on BN, which was 2.2 eV too low. Three more were stopped unfinished.", "properties": {"electron barrier": {"bar": "missed, with an error in a change of substrate of 0.63 eV, against a bar of 0.40 and 1.31 for predicting no change", "least_change_taken_as_resolved": "0.65 eV"}, "hole barrier": {"bar": "missed, with an error in a change of substrate of 0.80 eV, against a bar of 0.40 and 1.71 for predicting no change", "least_change_taken_as_resolved": "0.8 eV"}}, "failed": {"a barrier's change between two metals on one substrate": "an error of 0.44 eV, against a bar of 0.40 and 0.38 for predicting no change", "work of separation": "an error in a change of 1.04 J/m², against a bar of 0.45 and 0.54 for predicting no change"}}, "known_limit": "Against measurements of liquid metals on crystals with a gap, this method's works of separation did worse than predicting no change. They are those of ideal, clean faces, and can be many times the measured ones, above all on diamond, SiC and nitrides.", "warnings": ["Only those faces of La₂SiO₅ that have small cells were tried, so it may have one of lower energy.", "Nothing tests how far the two crystals would react in time, or whether this interface could be grown. Other faces, endings or oxygen contents can give very different values."], "substrate": {"formula": "La2SiO5", "space_group": "P2_1/c", "lattice_lengths_A": [9.279, 7.502, 7.012], "face": "(10-1)", "cells_in_the_ending": 1, "outer_planes_before_relaxing": "O₂, O₃ at 0.4 Å, La₂Si at 1.0 Å, La₂Si at 1.3 Å", "on_the_relaxed_bare_face": "each element's outermost atom lies at a depth of 0.0 Å for O, 0.9 Å for La and 1.0 Å for Si", "hse06_gap_eV": 6.24, "r2scan_rvv10_gap_without_spin_orbit_coupling_eV": 5.07, "spin_orbit_coupling_included": true, "bare_ionisation_energy_eV": 6.97, "bare_electron_affinity_eV": 0.72}, "film": {"formula": "Pt", "space_group": "Fm-3m", "lattice_lengths_A": [3.935, 3.935, 3.935], "face": "(111)", "cells_in_the_ending": 1, "outer_planes_before_relaxing": "Pt, Pt at 2.3 Å", "note": "The lattice lengths are the unstrained crystal's, and the bare levels the strained film's.", "bare_work_function_eV": 5.85}, "fit": "11 cells of Pt(111) on 1 of La₂SiO₅(10-1), with [2-31] along [010], in 72.6 Å² and 162 atoms; the film is strained by +3.0% and −4.5% in the plane and +0.9% along its normal", "values": {"electron_barrier_eV": 3.4, "hole_barrier_eV": 2.84, "work_of_separation_J_per_m2": 1.23, "shortest_distance_across_A": 2.08, "interface_dipole_eV": 1.72}, "standard_errors": {}, "definitions": {"electron_barrier_eV": "The substrate's conduction edge less the Fermi level.", "hole_barrier_eV": "The Fermi level less the substrate's valence edge.", "work_of_separation_J_per_m2": "The energy to part the interface into two relaxed slabs, with the film still strained.", "shortest_distance_across_A": "The shortest distance between an atom of the substrate and one of the film.", "interface_dipole_eV": "How far joining raises the film's levels against the substrate's, from where a common vacuum level puts them."}, "search": ["the learned potential PET-MAD, with D3's dispersion, relaxed 32 placings, and has a work of separation of 1.31 J/m² for this one", "La₂SiO₅ ends, before relaxing and in one cell of its face, in O₂, O₃ at 0.4 Å, La₂Si at 1.0 Å, La₂Si at 1.3 Å"], "other_endings": [], "bonding": "shortest distance across 2.08 Å (Pt–O, the film's atom first); contacts within 1.17 times their covalent radii and 0.7 Å of both atoms' shortest: Pt–O 5.5 per nm² at 2.08–2.33 Å, Pt–La 9.6 per nm² at 2.97–3.87 Å", "structure": {"cell_A": [[7.502, 0.0, 0.0], [0.0, 9.682, 0.0], [0.0, 0.0, 44.8]], "symbols": "O O O O O La La Si Si La La O O O O O O O O O O La La Si Si La La O O O O O O O O O O La La Si Si La La O O O O O O O O O O La La Si Si La La O O O O O O O O O O La La Si Si La La O O O O O O O O O O La La Si Si La La O O O O O Pt Pt Pt Pt Pt Pt Pt Pt Pt Pt Pt Pt Pt Pt Pt Pt Pt Pt Pt Pt Pt Pt Pt Pt Pt Pt Pt Pt Pt Pt Pt Pt Pt Pt Pt Pt Pt Pt Pt Pt Pt Pt Pt Pt Pt Pt Pt Pt Pt Pt Pt Pt Pt Pt Pt Pt Pt Pt Pt Pt Pt Pt Pt Pt Pt Pt", "substrate_atoms": 96, "positions_from_the_learned_potential_A": [[0.63, 5.78, 6.71], [3.93, 2.33, 6.99], [2.77, 9.48, 7.14], [5.67, 4.46, 7.27], [6.58, 9.47, 7.37], [2.7, 4.43, 7.56], [0.91, 8.07, 7.64], [6.99, 5.23, 7.76], [3.11, 1.22, 7.85], [4.74, 8.19, 8.05], [6.19, 2.09, 8.03], [2.89, 6.65, 8.34], [1.83, 2.0, 8.45], [6.57, 6.59, 8.61], [0.35, 4.16, 8.66], [4.26, 0.77, 8.97], [3.22, 4.27, 9.84], [7.19, 0.87, 10.14], [0.99, 8.15, 10.13], [5.61, 2.99, 10.3], [4.7, 7.98, 10.39], [1.1, 2.95, 10.65], [2.81, 6.58, 10.78], [4.33, 3.73, 10.93], [0.56, 9.49, 11.0], [6.57, 6.62, 11.14], [4.9, 0.58, 11.27], [0.97, 5.25, 11.55], [1.84, 0.55, 11.63], [4.74, 5.08, 11.76], [3.47, 2.67, 11.83], [6.97, 8.92, 12.09], [0.53, 2.81, 13.03], [4.03, 9.06, 13.29], [2.76, 6.65, 13.35], [5.65, 1.49, 13.49], [6.55, 6.49, 13.57], [2.6, 1.5, 13.86], [0.94, 5.1, 13.97], [6.92, 2.26, 14.11], [3.17, 8.0, 14.19], [4.69, 5.16, 14.33], [6.35, 8.77, 14.44], [2.8, 3.77, 14.73], [1.89, 8.77, 14.81], [6.51, 3.61, 14.94], [0.28, 1.21, 15.01], [4.28, 7.45, 15.27], [3.22, 1.35, 16.21], [7.22, 7.59, 16.47], [0.99, 5.19, 16.54], [5.61, 0.03, 16.67], [4.7, 5.03, 16.76], [1.15, 0.03, 17.04], [2.82, 3.64, 17.16], [4.34, 0.79, 17.29], [0.58, 6.54, 17.38], [6.57, 3.7, 17.51], [4.91, 7.3, 17.62], [0.95, 2.31, 17.91], [1.86, 7.31, 17.99], [4.74, 2.14, 18.13], [3.47, 9.42, 18.2], [6.97, 5.98, 18.46], [0.53, 9.56, 19.39], [4.05, 6.12, 19.62], [2.77, 3.73, 19.7], [5.67, 8.26, 19.87], [6.56, 3.56, 19.93], [2.59, 8.25, 20.24], [0.95, 2.17, 20.35], [6.93, 9.02, 20.5], [3.18, 5.08, 20.53], [4.69, 2.22, 20.72], [6.41, 5.83, 20.81], [2.81, 0.84, 21.12], [1.91, 5.85, 21.13], [6.53, 0.7, 21.32], [0.29, 7.98, 21.43], [4.28, 4.51, 21.61], [3.14, 8.05, 22.52], [7.39, 4.74, 22.76], [1.0, 2.26, 22.87], [5.55, 6.69, 22.94], [4.7, 2.16, 23.13], [1.2, 6.79, 23.53], [2.85, 0.73, 23.6], [4.37, 7.61, 23.51], [0.68, 3.64, 23.66], [6.6, 0.84, 23.92], [4.77, 4.39, 23.97], [0.94, 9.0, 24.32], [2.04, 4.29, 24.27], [4.83, 9.04, 24.07], [3.51, 6.62, 24.51], [6.95, 3.19, 24.67], [6.11, 1.96, 38.09], [4.95, 0.85, 35.79], [7.2, 3.25, 33.52], [6.03, 2.14, 31.28], [4.87, 0.99, 29.05], [6.42, 0.67, 26.82], [4.06, 3.72, 38.09], [2.9, 2.61, 35.79], [5.15, 5.01, 33.52], [3.98, 3.91, 31.25], [2.82, 2.78, 28.93], [4.38, 2.41, 26.63], [1.34, 2.84, 38.09], [0.17, 1.73, 35.79], [2.42, 4.13, 33.52], [1.27, 3.03, 31.25], [0.12, 1.89, 29.02], [1.69, 1.55, 26.61], [4.75, 6.37, 38.09], [3.58, 5.25, 35.79], [5.83, 7.65, 33.52], [4.66, 6.53, 31.26], [3.48, 5.39, 28.97], [5.11, 5.1, 26.79], [2.02, 5.49, 38.09], [0.85, 4.37, 35.79], [3.11, 6.77, 33.52], [1.94, 5.67, 31.21], [0.79, 4.54, 28.94], [2.32, 4.16, 26.56], [6.79, 4.61, 38.09], [5.63, 3.49, 35.79], [0.38, 5.89, 33.52], [6.73, 4.79, 31.26], [5.55, 3.62, 29.03], [7.12, 3.29, 26.73], [5.43, 9.01, 38.09], [4.26, 7.89, 35.79], [6.52, 0.61, 33.52], [5.36, 9.16, 31.28], [4.2, 8.02, 29.0], [5.79, 7.74, 26.73], [2.7, 8.13, 38.09], [1.54, 7.01, 35.79], [3.79, 9.41, 33.52], [2.62, 8.29, 31.23], [1.51, 7.19, 28.77], [3.05, 6.82, 26.58], [7.47, 7.25, 38.09], [6.31, 6.13, 35.79], [1.06, 8.53, 33.52], [7.43, 7.42, 31.24], [6.27, 6.29, 29.01], [0.27, 5.96, 26.58], [3.38, 1.08, 38.09], [2.22, 9.65, 35.79], [4.47, 2.37, 33.52], [3.3, 1.27, 31.25], [2.15, 0.12, 28.95], [3.73, 9.49, 26.73], [0.65, 0.2, 38.09], [6.99, 8.77, 35.79], [1.74, 1.49, 33.52], [0.6, 0.38, 31.25], [6.97, 8.91, 29.02], [0.99, 8.61, 26.41]], "relaxed_positions_A": [[0.63, 5.78, 6.71], [3.93, 2.33, 6.99], [2.77, 9.48, 7.14], [5.67, 4.46, 7.27], [6.58, 9.47, 7.37], [2.7, 4.43, 7.56], [0.91, 8.07, 7.64], [6.99, 5.23, 7.76], [3.11, 1.22, 7.85], [4.74, 8.19, 8.05], [6.19, 2.09, 8.03], [2.89, 6.65, 8.34], [1.83, 2.0, 8.45], [6.57, 6.59, 8.61], [0.35, 4.16, 8.66], [4.26, 0.77, 8.97], [3.22, 4.27, 9.84], [7.19, 0.87, 10.14], [0.99, 8.15, 10.13], [5.61, 2.99, 10.3], [4.7, 7.98, 10.39], [1.1, 2.95, 10.65], [2.81, 6.58, 10.78], [4.33, 3.73, 10.93], [0.56, 9.49, 11.0], [6.57, 6.62, 11.14], [4.9, 0.58, 11.27], [0.97, 5.25, 11.55], [1.84, 0.55, 11.63], [4.74, 5.08, 11.76], [3.47, 2.67, 11.83], [6.97, 8.92, 12.09], [0.53, 2.81, 13.03], [4.03, 9.06, 13.29], [2.76, 6.65, 13.35], [5.65, 1.49, 13.49], [6.55, 6.49, 13.57], [2.6, 1.5, 13.86], [0.94, 5.1, 13.97], [6.92, 2.26, 14.11], [3.17, 8.0, 14.19], [4.69, 5.16, 14.33], [6.35, 8.77, 14.44], [2.8, 3.77, 14.73], [1.89, 8.77, 14.81], [6.51, 3.61, 14.94], [0.28, 1.21, 15.01], [4.28, 7.45, 15.27], [3.22, 1.35, 16.21], [7.22, 7.59, 16.47], [0.99, 5.19, 16.54], [5.61, 0.03, 16.67], [4.7, 5.03, 16.76], [1.15, 0.03, 17.04], [2.82, 3.64, 17.16], [4.34, 0.79, 17.29], [0.58, 6.54, 17.38], [6.57, 3.7, 17.51], [4.91, 7.3, 17.62], [0.95, 2.31, 17.91], [1.86, 7.31, 17.99], [4.74, 2.14, 18.13], [3.47, 9.42, 18.2], [6.97, 5.98, 18.46], [0.53, 9.56, 19.39], [4.05, 6.13, 19.64], [2.76, 3.73, 19.71], [5.66, 8.25, 19.89], [6.56, 3.56, 19.95], [2.58, 8.24, 20.23], [0.95, 2.17, 20.33], [6.93, 9.02, 20.51], [3.17, 5.09, 20.55], [4.68, 2.23, 20.69], [6.39, 5.84, 20.81], [2.82, 0.85, 21.15], [1.91, 5.87, 21.16], [6.53, 0.7, 21.33], [0.29, 7.99, 21.45], [4.27, 4.51, 21.63], [3.15, 8.06, 22.54], [7.39, 4.74, 22.78], [1.01, 2.26, 22.87], [5.55, 6.69, 22.98], [4.69, 2.16, 23.14], [1.2, 6.78, 23.51], [2.86, 0.73, 23.58], [4.37, 7.61, 23.54], [0.69, 3.64, 23.67], [6.61, 0.84, 23.89], [4.78, 4.39, 23.98], [0.94, 8.99, 24.36], [2.05, 4.3, 24.28], [4.84, 9.03, 24.14], [3.49, 6.62, 24.54], [6.97, 3.18, 24.69], [6.07, 1.99, 38.07], [4.91, 0.88, 35.77], [7.16, 3.28, 33.5], [6.02, 2.13, 31.27], [4.87, 0.98, 29.07], [6.44, 0.7, 26.86], [4.03, 3.75, 38.07], [2.86, 2.64, 35.77], [5.12, 5.04, 33.5], [3.96, 3.9, 31.26], [2.82, 2.76, 28.98], [4.39, 2.47, 26.69], [1.3, 2.87, 38.07], [0.14, 1.76, 35.77], [2.39, 4.16, 33.5], [1.25, 3.03, 31.25], [0.13, 1.88, 29.02], [1.73, 1.6, 26.66], [4.71, 6.39, 38.07], [3.55, 5.28, 35.77], [5.8, 7.68, 33.5], [4.64, 6.52, 31.25], [3.47, 5.37, 28.95], [5.15, 5.14, 26.83], [1.98, 5.51, 38.07], [0.82, 4.4, 35.77], [3.07, 6.8, 33.5], [1.91, 5.66, 31.19], [0.78, 4.52, 28.94], [2.35, 4.23, 26.58], [6.76, 4.63, 38.07], [5.59, 3.52, 35.77], [0.34, 5.92, 33.5], [6.72, 4.78, 31.26], [5.55, 3.62, 29.05], [7.14, 3.32, 26.75], [5.39, 9.03, 38.07], [4.23, 7.92, 35.77], [6.48, 0.64, 33.5], [5.34, 9.15, 31.29], [4.2, 8.0, 29.01], [5.82, 7.77, 26.79], [2.66, 8.15, 38.07], [1.5, 7.04, 35.77], [3.75, 9.44, 33.5], [2.6, 8.28, 31.21], [1.51, 7.2, 28.77], [3.07, 6.87, 26.58], [7.44, 7.27, 38.07], [6.27, 6.16, 35.77], [1.02, 8.56, 33.5], [7.42, 7.42, 31.24], [6.28, 6.28, 29.06], [0.28, 5.99, 26.61], [3.35, 1.11, 38.07], [2.18, 9.68, 35.77], [4.43, 2.4, 33.5], [3.28, 1.25, 31.26], [2.16, 0.12, 28.97], [3.76, 9.54, 26.75], [0.62, 0.23, 38.07], [6.95, 8.8, 35.77], [1.71, 1.52, 33.5], [0.58, 0.38, 31.24], [6.97, 8.9, 29.04], [1.02, 8.64, 26.43]], "largest_force_eV_per_A": 0.029}, "run_times": ["structure search with the learned potential PET-MAD and D3 (162 atoms): 355 s on 16 vCPUs (AMD EPYC).", "r²SCAN+rVV10 potentials and edges of a bulk crystal in our DFT code (32 atoms): 19 s on 16 vCPUs (Intel Xeon).", "HSE06 band edges of a bulk crystal in our DFT code (32 atoms): 12 s on 60 vCPUs (AMD EPYC).", "r²SCAN+rVV10 relaxation of a slab in our DFT code, 3 runs (66 to 162 atoms): 53 to 454 s each on 16 vCPUs (AMD EPYC).", "r²SCAN+rVV10 single point of a slab in our DFT code, 3 runs (66 to 162 atoms): 72 to 583 s each on 16 vCPUs (AMD EPYC, Intel Xeon)."]}